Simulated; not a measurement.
{"reaction": "MoOCl4 + HOSiH2OSiH2OH → MoO(OSiH2OSiH2OH)Cl3 + HCl", "site": "HOSiH2OSiH2OH stands for a pair of neighbouring silanols. The surface is silica.", "what": "Exchange. It was sought as a relay, in which the first OH binds to the molecule's centre and gives its H to the second OH, which gives its own to the ligand.", "about": "In area-selective deposition, unwanted growth often starts at a few sites or flaws of the surface that should stay bare. This is one first reaction at such a site, of a precursor, a fragment of one, an inhibitor, a co-reactant or a by-product. The second reactant is a small molecule that stands for one site of a surface, and its other groups only cap the bonds that would go on into the solid. It's free in the gas, so it lacks the solid's stiffness, crowding and neighbouring sites, and a cap that bends round and binds can set a value or a trend. Each molecule is taken as a monomer, though some dimerise, as many of Al's do. The entropies and rates are those of two free molecules, so they don't give a chance of sticking to a surface. The reaction was listed by rule, so the same pair may react faster in another way, and its molecules may never have been made. A complex may be held by a cap, and needn't be the lowest. Formulas show which atoms were joined at the start, and no multiple bonds.", "method": {"program": "PySCF 2.15.1, in Gaussian basis sets with density fitting. Elements beyond Kr have scalar-relativistic core potentials, and lighter ones no relativity.", "search": "The learned potential OrbMol-v2 searched each molecule's shapes, conformers and spins. It sought the path from random guesses with the bonds half made, and by drawing the free molecules together, and followed each saddle down on both sides. Isomers of one complex are taken to interconvert freely.", "structures": "The lowest few forms of each molecule and the lowest path's saddles were relaxed in ωB97X-D3(BJ), in def2-TZVP with def2-SVP on C and H. So were that path's intermediates, and the reactants' complex and the deepest one where the potential binds them by over 34 kJ/mol, in one whole spin. That functional also gave the harmonic vibrations (by finite differences), the dipoles, the Mayer bond orders and the Hirshfeld charges, whose free atoms are spherical, spin-restricted Hartree–Fock ones.", "energies": "Single points on those structures in def2-TZVPD, with no counterpoise correction. ωB97M-V is the main method, and each molecule has the spin that is lowest in it. Open shells are unrestricted, and so is a singlet saddle, pair's complex or molecule with a partly filled d shell, where ωB97X-D3(BJ) finds that lower. Those states were tested for stability only in that functional, from which the others start. The d⁰ molecules of Cr, Ru and Os were tested too, unless a doubt says otherwise, but are taken as open shells only where all four functionals prefer that by 8 kJ/mol or more, since exact exchange favours it. Other singlet molecules are restricted and untested. r²SCAN has no exact exchange, and usually puts barriers too low. Spin–orbit coupling is left out, but for the levels of free O, OH and halogen atoms, which are from separate first-order PBE0 runs in our DFT code.", "CCSD(T)": "On restricted Hartree–Fock orbitals with a frozen core, in def2-TZVPP, plus MP2's change on going to def2-QZVPP. It isn't extrapolated to a complete basis. Transition metals' outer s and p shells, and the d shells of Ga to Br and In to I, are correlated in these valence bases with no counterpoise correction, which overbinds their saddles and complexes (by up to 26 kJ/mol, or 39%, in a few tests in MP2).", "thermal_terms": "Ideal gases at 1 bar, of rigid rotors with unscaled harmonic vibrations, each in one conformer. The entropy of modes under about 100 cm⁻¹ is damped by Grimme's formula. All the methods share these terms.", "rates": "Transition-state theory from the free reactants over each saddle, with Eckart's tunnelling. That is in series with their meeting, as hard spheres 5 Å across, and with the products' parting, by detailed balance with such a meeting (or for a single product, with its falling apart at kT/h). They're forward rates, in the limit of high pressure, with any complex in a steady state. An error of 10 kJ/mol changes one eightfold at 300 °C. The shared entropies' error can be tenfold too, and isn't in the spread."}, "known_errors": ["Against measurements on small molecules, ωB97M-V missed three of our five marks. Its reaction enthalpies are off by 7 kJ/mol on average (8%) in 27 cases with no transition metal, which passed, and by 20 (24%) in 14 with one, which missed. Its 16 rates of abstraction are off threefold on average, which passed. Its 12 other rates are off twentyfold, and their changes between like cases by 106%, which missed. The worst are its only two of transition metals: Ti(NMe2)4 with NH3 is ten million times too slow, for no known reason, and Fe(CO)4 with H2, which changes spin, 20,000 times too fast. Its 20 activation energies are off by 7 kJ/mol (42%), which missed. In that order CCSD(T), which lacks that Ti case, is off by 6%, 16%, elevenfold, eightfold and 21%. Four more cases have no calculated rate. Nearly all the rates are of silanes and germanes, and none is of Mo, W, Ru, Rh or Ir, nor of an exchange between centres, a silylation, an addition to an oxo or a transfer of O.", "In 47 random cases with a rate, most of them small, a separate search from other random starts gave one over ten times higher in 1 (2%), by 300,000 times, and over ten times lower in 2.", "DFT refines only the potential's lowest saddle for a stage, unless that fails. ", "No site's model was checked against a measurement on a surface. So a small difference between two sites may be chance."], "molecules": {"MoOCl4": {"spin": "singlet", "reacting_bonds": ["Mo–Cl 2.27 Å, order 1.09"], "charges_e": ["Mo +0.82"], "dipole_D": 0.01, "symmetry_number": 4}, "HOSiH2OSiH2OH": {"spin": "singlet", "reacting_bonds": ["H–O 0.97 Å, order 0.93", "H–O 0.96 Å, order 0.94"], "dipole_D": 2.44, "symmetry_number": 1}, "MoO(OSiH2OSiH2OH)Cl3": {"spin": "singlet", "reacting_bonds": ["Mo–O 1.84 Å, order 1.01", "H–O 0.97 Å, order 0.91"], "charges_e": ["Mo +0.87"], "dipole_D": 3.49, "symmetry_number": 1}, "HCl": {"spin": "singlet", "reacting_bonds": ["H–Cl 1.28 Å, order 0.99"], "dipole_D": 1.26, "symmetry_number": 1}}, "reaction_enthalpy_at_298_K_kJ_mol": {"ωB97M-V": -66.1, "PW6B95-D3(BJ)": -60.5, "PBE0-D3(BJ)": -51.9, "r²SCAN-D4": -53.7, "CCSD(T)": -62.8, "range": "14.2 kJ/mol, 24% of their mean size", "signs": "agree"}, "of_which_zero_point_kJ_mol": -7.1, "reaction_entropy_at_298_K_J_mol_K": -53.5, "ωB97M-V_reaction_free_energy_at_1_bar_kJ_mol": {"100 °C": -46.4, "200 °C": -41.6, "300 °C": -37.0, "400 °C": -32.5}, "paths": [{"whole_spin": "singlet", "tries": 176, "path": "The lowest found. A lower one may exist.", "stages": [{"imaginary_mode_cm-1": "290i", "enthalpy_over_the_free_reactants_at_298_K_kJ_mol": {"ωB97M-V": -2.5, "PW6B95-D3(BJ)": 2.0, "PBE0-D3(BJ)": -5.6, "r²SCAN-D4": -7.0, "range": "9.0 kJ/mol, of values near zero", "signs": "too near zero to tell"}, "of_which_zero_point_kJ_mol": -1.0, "entropy_at_298_K_J_mol_K": -219.9, "parting": ["Mo–Cl 2.62 Å, order 0.66", "H–O 1.36 Å, order 0.27", "H–O 1.04 Å, order 0.73"], "forming": ["Mo–O 2.04 Å, order 0.55", "H–Cl 1.85 Å, order 0.28", "H–O 1.10 Å, order 0.68"], "charge_on_the_first_reactants_atoms_e": -0.15, "structure_Å": "Mo 0.00 0.00 0.00; Cl -0.20 -2.15 0.59; Cl -0.72 0.48 2.47; Cl 2.13 0.13 0.95; Cl -2.19 0.35 -0.43; O 0.52 -0.22 -1.54; O 0.21 2.02 -0.12; H 0.05 2.67 1.06; Si 1.52 2.81 -0.78; H 2.42 1.90 -1.50; H 1.01 3.89 -1.65; O 2.28 3.51 0.51; Si 1.88 3.56 2.08; H 2.62 2.62 2.93; H 1.91 4.94 2.59; O 0.22 3.07 2.07; H -0.07 2.21 2.56"}], "lowest_complexes_found": [{"what": "the reactants' complex", "enthalpy_over_the_free_reactants_at_298_K_kJ_mol": {"ωB97M-V": -69.2, "PW6B95-D3(BJ)": -68.2, "PBE0-D3(BJ)": -64.4, "r²SCAN-D4": -62.3, "range": "6.9 kJ/mol, 10% of their mean size", "signs": "agree"}, "entropy_at_298_K_J_mol_K": -175.9, "parting": ["Mo–Cl 2.34 Å, order 0.96", "H–O 0.97 Å, order 0.91", "H–O 0.97 Å, order 0.91"], "forming": ["Mo–O 2.40 Å, order 0.22", "H–Cl 2.36 Å, order 0.07", "H–O 2.64 Å, order 0.00"], "charge_on_the_first_reactants_atoms_e": -0.01}]}], "rates": {"°C": [100, 200, 300, 400], "log10_rate_constant_cm3_per_molecule_and_s": {"ωB97M-V": [-17.5, -17.4, -17.3, -17.2], "PW6B95-D3(BJ)": [-18.2, -17.9, -17.7, -17.6], "PBE0-D3(BJ)": [-17.1, -17.1, -17.0, -17.0], "r²SCAN-D4": [-16.9, -16.9, -16.9, -16.9], "range": [1.3, 1.0, 0.8, 0.7]}, "ωB97M-V_log10_chance_per_collision": [-7.9, -7.9, -7.8, -7.7], "ωB97M-V_limited_at_300_°C_by": "a saddle", "ωB97M-V_tunnelling_factor_at_the_highest_saddle": [1.0, 1.0, 1.0, 1.0]}, "doubts": ["Only paths on which the neighbouring OH passes the proton on were sought here, and the direct one may be lower.", "Some of these results are doubtful; see the notes after them."], "notes_on_the_results": {"doubts": ["In the product the new group has bent back and binds the metal again (Mo–O 2.48 Å, order 0.22), which lowers its enthalpy and entropy. A surface may not allow that, unless it's by a neighbouring group of the site itself."]}, "run_times": ["search over shapes, conformers and spins, with the learned potential OrbMol-v2, 4 runs (2 to 15 atoms): 10 to 84 s each on 4 vCPUs (AMD EPYC, Intel Xeon).", "ωB97X-D3(BJ) relaxations and vibrations, and single points in four functionals, in PySCF, 2 runs (6 to 11 atoms): 267 to 326 s each on 8 vCPUs (AMD EPYC).", "ωB97X-D3(BJ) relaxations and vibrations, and single points in four functionals, in PySCF (15 atoms): 1,743 s on 16 vCPUs (AMD EPYC).", "ωB97X-D3(BJ) relaxations and vibrations, and single points in four functionals, in PySCF (2 atoms): 8 s on 4 vCPUs (AMD EPYC).", "search for a reaction's path, with the learned potential OrbMol-v2, 2 runs (17 atoms): 692 to 835 s each on 16 vCPUs (AMD EPYC).", "ωB97X-D3(BJ) saddle search and vibrations, and single points in four functionals, in PySCF (17 atoms): 1,985 s on 16 vCPUs (AMD EPYC).", "ωB97X-D3(BJ) relaxation of a complex, its vibrations, and single points in four functionals, in PySCF (17 atoms): 4,519 s on 16 vCPUs (AMD EPYC).", "CCSD(T) in a triple-zeta basis, and MP2 in that and a quadruple-zeta one, in PySCF, 2 runs (6 to 11 atoms): 504 to 599 s each on 8 vCPUs (AMD EPYC).", "CCSD(T) in a triple-zeta basis, and MP2 in that and a quadruple-zeta one, in PySCF (15 atoms): 9,142 s on 32 vCPUs (AMD EPYC).", "CCSD(T) in a triple-zeta basis, and MP2 in that and a quadruple-zeta one, in PySCF (2 atoms): 4 s on 4 vCPUs (AMD EPYC)."]}